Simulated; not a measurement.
{"material": "P4₂/mnm TaO₂(100) on P2/c InTaO₄(010)", "family": "metals on semiconductors and insulators", "design": {"substrate": "InTaO4", "film": "TaO2", "fit": 1}, "method": "One abrupt interface between two stoichiometric slabs in vacuum, at 0 K, with the film strained to the substrate. Indices are on the axes of each space group's standard setting. Each crystal was relaxed beforehand in r²SCAN+rVV10 in VASP. The learned potential PET-MAD ranked its faces and endings, and with D3 chose the arrangement, and but for magnetic metals and some other magnets set the film's thinning and inner displacements and each slab's far face, which DFT holds as they are. r²SCAN+rVV10 in our DFT code (PAW, 480 eV, dipole correction) relaxed up to 6 Å on each side of the interface, and the same atoms of each slab alone, for up to three pairs of endings. The values are those of the pair with the highest work of separation less the cost of its two cuts, which is the potential's less what the bare slabs gain in DFT. Band edges are those of the unstrained bulk crystals in HSE06, plus any spin–orbit shift from r²SCAN in VASP, lined up by the atoms' potentials in each slab's middle, and followed to the interface along any field there.", "check_against_measurements": {"summary": "The barriers were compared with published measurements on 249 pairs, whatever face was measured and with a pair's two barriers related by its measured gap, and were 0.45 eV off for electrons and 0.53 for holes (root mean square), with the largest misses on wide gaps. Their differences between two substrates under one metal beat predicting none, though for electrons only narrowly without the gaps of over 5 eV, but those between two metals on one substrate didn't: they were 0.44 eV off against 0.38, though 70% of those measured at 0.2 eV or more had the right sign. The works were compared with those of 62 pairs, mostly from liquid drops on ceramics or glass and then raised by 28% (the median by which the solid metals' calculated surface energies exceed their liquids' measured surface tensions), and were 0.76 J/m² too high on average, most of all on nitrides, SiC and diamond, and their differences were worse than predicting none (1.04 against 0.54 J/m²). The dipole is unchecked. Where two metals' barriers were calculated to differ by 0.65 eV or more, the measured difference was typically a third of that, so a ranking of metals is the calculation's, and may not hold in real contacts. The 25 electron barriers that were calculated at 0.6 eV or less, with 1.5 eV or more for holes, were 0.5 eV too low on average. About a fifth of the library was added after this comparison: most of its magnets, ordered alloys and semimetals, every crystal of over 24 atoms, and those with Pr, Nd or a noble gas. Eleven electron barriers with those metals, seven of them Cr's, were then 0.77 eV off, or 0.43 without Cr on BN, which was 2.2 eV too low. Three more were stopped unfinished.", "properties": {"electron barrier": {"bar": "missed, with an error in a change of substrate of 0.63 eV, against a bar of 0.40 and 1.31 for predicting no change", "least_change_taken_as_resolved": "0.65 eV"}, "hole barrier": {"bar": "missed, with an error in a change of substrate of 0.80 eV, against a bar of 0.40 and 1.71 for predicting no change", "least_change_taken_as_resolved": "0.8 eV"}}, "failed": {"a barrier's change between two metals on one substrate": "an error of 0.44 eV, against a bar of 0.40 and 0.38 for predicting no change", "work of separation": "an error in a change of 1.04 J/m², against a bar of 0.45 and 0.54 for predicting no change"}}, "known_limit": "Against measurements of liquid metals on crystals with a gap, this method's works of separation did worse than predicting no change. They are those of ideal, clean faces, and can be many times the measured ones, above all on diamond, SiC and nitrides.", "warnings": ["Nothing tests how far the two crystals would react in time, or whether this interface could be grown. Other faces, endings or oxygen contents can give very different values."], "caution": "Some of these results are doubtful; see the notes after them.", "substrate": {"formula": "InTaO4", "space_group": "P2/c", "lattice_lengths_A": [4.837, 5.782, 5.162], "face": "(010)", "cells_in_the_ending": 1, "outer_planes_before_relaxing": "O₂, In at 0.3 Å, Ta at 1.2 Å, O₂ at 1.6 Å", "on_the_relaxed_bare_face": "each element's outermost atom lies at a depth of 0.0 Å for O, 0.5 Å for In and 1.1 Å for Ta", "hse06_gap_eV": 5.36, "r2scan_rvv10_gap_without_spin_orbit_coupling_eV": 4.31, "spin_orbit_coupling_included": true, "bare_ionisation_energy_eV": 8.05, "bare_electron_affinity_eV": 2.7}, "film": {"formula": "TaO2", "space_group": "P4_2/mnm", "lattice_lengths_A": [4.948, 4.948, 2.853], "face": "(100)", "cells_in_the_ending": 1, "outer_planes_before_relaxing": "O, Ta at 1.1 Å, O at 2.1 Å, O at 2.5 Å", "on_the_relaxed_bare_face": "each element's outermost atom lies at a depth of 0.0 Å for O and 1.4 Å for Ta", "note": "The lattice lengths are the unstrained crystal's, and the bare levels the strained film's.", "bare_work_function_eV": 4.4}, "fit": "5 cells of TaO₂(100) on 3 of InTaO₄(010), with [010] along [001], in 74.9 Å² and 219 atoms; the film is strained by +4.8% and +1.2% in the plane and −4.2% along its normal", "values": {"electron_barrier_eV": 0.6, "hole_barrier_eV": 4.76, "work_of_separation_J_per_m2": 1.28, "shortest_distance_across_A": 1.97, "interface_dipole_eV": 1.1}, "standard_errors": {}, "definitions": {"electron_barrier_eV": "The substrate's conduction edge less the Fermi level.", "hole_barrier_eV": "The Fermi level less the substrate's valence edge.", "work_of_separation_J_per_m2": "The energy to part the interface into two relaxed slabs, with the film still strained.", "shortest_distance_across_A": "The shortest distance between an atom of the substrate and one of the film.", "interface_dipole_eV": "How far joining raises the film's levels against the substrate's, from where a common vacuum level puts them."}, "search": ["the learned potential PET-MAD, with D3's dispersion, relaxed 32 placings, and has a work of separation of 1.39 J/m² for this one", "InTaO₄ ends, before relaxing and in one cell of its face, in O₂, In at 0.3 Å, Ta at 1.2 Å, O₂ at 1.6 Å", "TaO₂ ends, before relaxing and in one cell of its face, in O, Ta at 1.1 Å, O at 2.1 Å, O at 2.5 Å"], "other_endings": [], "bonding": "shortest distance across 1.97 Å (Ta–O, the film's atom first); contacts within 1.17 times their covalent radii and 0.7 Å of both atoms' shortest: Ta–O 6.7 per nm² at 1.97–2.18 Å, O–In 5.3 per nm² at 2.06–2.41 Å, O–Ta 2.7 per nm² at 2.10–2.38 Å", "structure": {"cell_A": [[0.12, 5.161, 0.0], [-14.512, 0.0, 0.0], [0.0, 0.0, 48.0]], "symbols": "O O In Ta O O O O Ta In O O O O In Ta O O O O Ta In O O O O In Ta O O O O Ta In O O O O In Ta O O O O Ta In O O O O In Ta O O O O Ta In O O O O In Ta O O O O Ta In O O O O In Ta O O O O Ta In O O O O In Ta O O O O Ta In O O O O In Ta O O O O Ta In O O O O In Ta O O O O Ta In O O O O In Ta O O O O Ta In O O O O In Ta O O O O Ta In O O O Ta O O Ta O O Ta O O Ta O O Ta O O Ta O O Ta O O Ta O O Ta O O Ta O O Ta O O Ta O O Ta O O Ta O O Ta O O Ta O O Ta O O Ta O O Ta O O Ta O O Ta O O Ta O O Ta O O Ta O O Ta O", "substrate_atoms": 144, "positions_from_the_learned_potential_A": [[-8.37, 2.28, 6.89], [-6.09, 0.31, 6.89], [-9.59, 3.88, 7.42], [-7.23, 1.29, 8.01], [-8.2, 4.89, 8.53], [-6.13, 2.85, 8.53], [-6.21, 0.31, 9.67], [-8.25, 2.28, 9.67], [-7.17, 3.87, 10.12], [-9.64, 1.29, 10.93], [-5.93, 3.09, 11.3], [-8.4, 4.65, 11.3], [-8.46, 2.07, 12.65], [-5.99, 0.51, 12.65], [-9.58, 3.87, 13.0], [-7.23, 1.29, 13.86], [-8.18, 4.84, 14.27], [-6.15, 2.91, 14.27], [-6.21, 0.33, 15.45], [-8.24, 2.25, 15.45], [-7.17, 3.87, 15.86], [-9.64, 1.29, 16.72], [-5.93, 3.09, 17.06], [-8.4, 4.65, 17.06], [-8.46, 2.07, 18.44], [-5.99, 0.51, 18.44], [-9.58, 3.87, 18.78], [-7.23, 1.29, 19.64], [-8.18, 4.84, 20.05], [-6.15, 2.91, 20.05], [-6.21, 0.33, 21.23], [-8.24, 2.25, 21.23], [-7.17, 3.87, 21.64], [-9.64, 1.29, 22.5], [-5.93, 3.09, 22.84], [-8.4, 4.65, 22.84], [-8.6, 2.02, 24.24], [-6.03, 0.48, 24.19], [-9.59, 3.88, 24.51], [-7.25, 1.31, 25.33], [-8.33, 4.91, 26.01], [-6.36, 3.01, 25.41], [-6.22, 0.45, 26.94], [-8.15, 2.25, 27.02], [-6.94, 3.81, 27.19], [-9.32, 0.74, 28.02], [-5.33, 3.17, 27.68], [-7.55, 4.27, 28.97], [-3.53, 2.28, 6.89], [-1.25, 0.31, 6.89], [-4.75, 3.88, 7.42], [-2.39, 1.29, 8.01], [-3.36, 4.89, 8.53], [-1.3, 2.85, 8.53], [-1.37, 0.31, 9.67], [-3.41, 2.28, 9.67], [-2.33, 3.87, 10.12], [-4.81, 1.29, 10.93], [-1.09, 3.09, 11.3], [-3.57, 4.65, 11.3], [-3.63, 2.07, 12.65], [-1.15, 0.51, 12.65], [-4.75, 3.87, 13.0], [-2.39, 1.29, 13.86], [-3.35, 4.84, 14.27], [-1.31, 2.91, 14.27], [-1.37, 0.33, 15.45], [-3.41, 2.25, 15.45], [-2.33, 3.87, 15.86], [-4.81, 1.29, 16.72], [-1.09, 3.09, 17.06], [-3.57, 4.65, 17.06], [-3.63, 2.07, 18.44], [-1.15, 0.51, 18.44], [-4.75, 3.87, 18.78], [-2.39, 1.29, 19.64], [-3.35, 4.84, 20.05], [-1.31, 2.91, 20.05], [-1.37, 0.33, 21.23], [-3.41, 2.25, 21.23], [-2.33, 3.87, 21.64], [-4.81, 1.29, 22.5], [-1.09, 3.09, 22.84], [-3.57, 4.65, 22.84], [-3.67, 2.05, 24.31], [-1.13, 0.52, 24.25], [-4.7, 3.9, 24.46], [-2.31, 1.37, 25.43], [-3.47, 4.89, 25.99], [-1.33, 2.98, 25.86], [-1.44, 0.28, 26.93], [-3.15, 2.16, 27.17], [-2.59, 3.96, 27.51], [-4.76, 1.26, 28.26], [-1.21, 3.97, 28.84], [-3.78, 4.68, 28.96], [-13.21, 2.28, 6.89], [-10.92, 0.31, 6.89], [0.09, 3.88, 7.42], [-12.07, 1.29, 8.01], [-13.04, 4.89, 8.53], [-10.97, 2.85, 8.53], [-11.04, 0.31, 9.67], [-13.09, 2.28, 9.67], [-12.0, 3.87, 10.12], [0.03, 1.29, 10.93], [-10.77, 3.09, 11.3], [-13.24, 4.65, 11.3], [-13.3, 2.07, 12.65], [-10.83, 0.51, 12.65], [0.09, 3.87, 13.0], [-12.06, 1.29, 13.86], [-13.02, 4.84, 14.27], [-10.99, 2.91, 14.27], [-11.05, 0.33, 15.45], [-13.08, 2.25, 15.45], [-12.0, 3.87, 15.86], [0.03, 1.29, 16.72], [-10.77, 3.09, 17.06], [-13.24, 4.65, 17.06], [-13.3, 2.07, 18.44], [-10.83, 0.51, 18.44], [0.09, 3.87, 18.78], [-12.06, 1.29, 19.64], [-13.02, 4.84, 20.05], [-10.99, 2.91, 20.05], [-11.05, 0.33, 21.23], [-13.08, 2.25, 21.23], [-12.0, 3.87, 21.64], [0.03, 1.29, 22.5], [-10.77, 3.09, 22.84], [-13.24, 4.65, 22.84], [-13.31, 2.05, 24.27], [-10.89, 0.46, 24.24], [-14.39, 3.87, 24.56], [-12.07, 1.26, 25.45], [-13.08, 4.81, 26.08], [-10.89, 2.83, 25.94], [-11.06, 0.26, 26.96], [-13.06, 2.23, 27.01], [-11.72, 3.68, 27.56], [-14.23, 0.72, 27.92], [-10.18, 4.17, 28.83], [-13.0, 4.38, 28.87], [-5.78, 3.39, 41.11], [-4.33, 3.06, 39.87], [-5.79, 1.84, 39.08], [-4.28, 4.56, 38.7], [-5.84, 0.45, 37.57], [-4.38, 1.57, 36.58], [-5.78, 4.1, 36.31], [-4.33, 3.05, 35.21], [-5.81, 1.99, 34.21], [-4.31, 4.6, 33.97], [-5.71, 0.54, 32.79], [-4.34, 1.95, 32.02], [-6.05, 4.3, 31.38], [-4.3, 3.52, 30.81], [-5.73, 2.24, 29.92], [-8.69, 3.39, 41.11], [-7.23, 3.06, 39.87], [-8.7, 1.84, 39.08], [-7.18, 4.56, 38.7], [-8.74, 0.45, 37.57], [-7.29, 1.57, 36.58], [-8.68, 4.1, 36.31], [-7.23, 3.05, 35.21], [-8.72, 1.98, 34.18], [-7.18, 4.64, 33.82], [-8.87, 0.47, 32.86], [-7.35, 1.54, 31.95], [-8.75, 4.12, 31.5], [-7.39, 2.99, 30.51], [-8.74, 1.88, 29.66], [-11.59, 3.39, 41.11], [-10.13, 3.06, 39.87], [-11.6, 1.84, 39.08], [-10.09, 4.56, 38.7], [-11.65, 0.45, 37.57], [-10.19, 1.57, 36.58], [-11.58, 4.1, 36.31], [-10.13, 3.05, 35.21], [-11.6, 2.02, 34.18], [-10.09, 4.58, 33.95], [-11.66, 0.51, 32.87], [-10.21, 1.54, 31.77], [-11.61, 4.22, 31.5], [-10.27, 3.07, 30.47], [-11.54, 2.2, 29.07], [0.02, 3.39, 41.11], [-13.04, 3.06, 39.87], [0.01, 1.84, 39.08], [-12.99, 4.56, 38.7], [-0.04, 0.45, 37.57], [-13.09, 1.57, 36.58], [0.03, 4.1, 36.31], [-13.04, 3.05, 35.21], [0.03, 1.97, 34.15], [-12.99, 4.57, 33.94], [-14.42, 0.44, 32.82], [-13.07, 1.58, 31.77], [-14.41, 4.07, 31.42], [-12.89, 3.03, 30.44], [-14.44, 1.87, 29.63], [-2.88, 3.39, 41.11], [-1.43, 3.06, 39.87], [-2.89, 1.84, 39.08], [-1.38, 4.56, 38.7], [-2.94, 0.45, 37.57], [-1.48, 1.57, 36.58], [-2.87, 4.1, 36.31], [-1.43, 3.05, 35.21], [-2.88, 1.98, 34.22], [-1.35, 4.63, 33.85], [-3.06, 0.5, 32.81], [-1.44, 1.43, 31.88], [-2.54, 4.15, 31.52], [-1.35, 2.9, 30.47], [-3.01, 2.29, 29.79]], "relaxed_positions_A": [[-8.37, 2.28, 6.89], [-6.09, 0.31, 6.89], [-9.59, 3.88, 7.42], [-7.23, 1.29, 8.01], [-8.2, 4.89, 8.53], [-6.13, 2.85, 8.53], [-6.21, 0.31, 9.67], [-8.25, 2.28, 9.67], [-7.17, 3.87, 10.12], [-9.64, 1.29, 10.93], [-5.93, 3.09, 11.3], [-8.4, 4.65, 11.3], [-8.46, 2.07, 12.65], [-5.99, 0.51, 12.65], [-9.58, 3.87, 13.0], [-7.23, 1.29, 13.86], [-8.18, 4.84, 14.27], [-6.15, 2.91, 14.27], [-6.21, 0.33, 15.45], [-8.24, 2.25, 15.45], [-7.17, 3.87, 15.86], [-9.64, 1.29, 16.72], [-5.93, 3.09, 17.06], [-8.4, 4.65, 17.06], [-8.46, 2.07, 18.44], [-5.99, 0.51, 18.44], [-9.58, 3.87, 18.78], [-7.23, 1.29, 19.64], [-8.18, 4.84, 20.05], [-6.15, 2.91, 20.05], [-6.21, 0.33, 21.23], [-8.24, 2.25, 21.23], [-7.17, 3.87, 21.64], [-9.64, 1.29, 22.5], [-5.93, 3.09, 22.84], [-8.4, 4.65, 22.84], [-8.58, 2.07, 24.22], [-6.04, 0.48, 24.17], [-9.61, 3.9, 24.57], [-7.22, 1.36, 25.33], [-8.25, 4.93, 25.99], [-6.29, 3.02, 25.45], [-6.19, 0.56, 26.93], [-8.1, 2.32, 27.03], [-6.89, 3.91, 27.21], [-9.34, 0.78, 28.06], [-5.15, 3.45, 27.65], [-7.59, 4.39, 28.92], [-3.53, 2.28, 6.89], [-1.25, 0.31, 6.89], [-4.75, 3.88, 7.42], [-2.39, 1.29, 8.01], [-3.36, 4.89, 8.53], [-1.3, 2.85, 8.53], [-1.37, 0.31, 9.67], [-3.41, 2.28, 9.67], [-2.33, 3.87, 10.12], [-4.81, 1.29, 10.93], [-1.09, 3.09, 11.3], [-3.57, 4.65, 11.3], [-3.63, 2.07, 12.65], [-1.15, 0.51, 12.65], [-4.75, 3.87, 13.0], [-2.39, 1.29, 13.86], [-3.35, 4.84, 14.27], [-1.31, 2.91, 14.27], [-1.37, 0.33, 15.45], [-3.41, 2.25, 15.45], [-2.33, 3.87, 15.86], [-4.81, 1.29, 16.72], [-1.09, 3.09, 17.06], [-3.57, 4.65, 17.06], [-3.63, 2.07, 18.44], [-1.15, 0.51, 18.44], [-4.75, 3.87, 18.78], [-2.39, 1.29, 19.64], [-3.35, 4.84, 20.05], [-1.31, 2.91, 20.05], [-1.37, 0.33, 21.23], [-3.41, 2.25, 21.23], [-2.33, 3.87, 21.64], [-4.81, 1.29, 22.5], [-1.09, 3.09, 22.84], [-3.57, 4.65, 22.84], [-3.66, 2.03, 24.27], [-1.14, 0.46, 24.19], [-4.65, 3.9, 24.51], [-2.29, 1.34, 25.42], [-3.52, 4.87, 26.01], [-1.21, 2.81, 25.78], [-1.54, 0.17, 26.89], [-3.14, 2.19, 27.12], [-2.85, 4.0, 27.7], [-4.81, 1.46, 28.28], [-1.33, 4.18, 28.91], [-3.89, 4.94, 29.14], [-13.21, 2.28, 6.89], [-10.92, 0.31, 6.89], [0.09, 3.88, 7.42], [-12.07, 1.29, 8.01], [-13.04, 4.89, 8.53], [-10.97, 2.85, 8.53], [-11.04, 0.31, 9.67], [-13.09, 2.28, 9.67], [-12.0, 3.87, 10.12], [0.03, 1.29, 10.93], [-10.77, 3.09, 11.3], [-13.24, 4.65, 11.3], [-13.3, 2.07, 12.65], [-10.83, 0.51, 12.65], [0.09, 3.87, 13.0], [-12.06, 1.29, 13.86], [-13.02, 4.84, 14.27], [-10.99, 2.91, 14.27], [-11.05, 0.33, 15.45], [-13.08, 2.25, 15.45], [-12.0, 3.87, 15.86], [0.03, 1.29, 16.72], [-10.77, 3.09, 17.06], [-13.24, 4.65, 17.06], [-13.3, 2.07, 18.44], [-10.83, 0.51, 18.44], [0.09, 3.87, 18.78], [-12.06, 1.29, 19.64], [-13.02, 4.84, 20.05], [-10.99, 2.91, 20.05], [-11.05, 0.33, 21.23], [-13.08, 2.25, 21.23], [-12.0, 3.87, 21.64], [0.03, 1.29, 22.5], [-10.77, 3.09, 22.84], [-13.24, 4.65, 22.84], [-13.28, 2.04, 24.22], [-10.87, 0.48, 24.21], [-14.38, 3.86, 24.6], [-12.09, 1.25, 25.47], [-13.08, 4.82, 26.06], [-10.91, 2.83, 25.95], [-11.0, 0.23, 26.89], [-13.06, 2.2, 27.01], [-11.75, 3.7, 27.58], [-14.39, 0.74, 27.93], [-10.28, 4.25, 28.87], [-13.05, 4.45, 28.82], [-5.9, 3.51, 41.13], [-4.44, 3.18, 39.89], [-5.91, 1.96, 39.1], [-4.4, 4.68, 38.72], [-5.96, 0.57, 37.59], [-4.5, 1.69, 36.6], [-5.89, 4.22, 36.33], [-4.45, 3.17, 35.23], [-5.91, 2.12, 34.2], [-4.42, 4.69, 33.97], [-5.78, 0.66, 32.8], [-4.42, 2.11, 31.95], [-6.17, 4.42, 31.39], [-4.41, 3.68, 30.85], [-5.85, 2.42, 29.85], [-8.8, 3.51, 41.13], [-7.35, 3.18, 39.89], [-8.81, 1.96, 39.1], [-7.3, 4.68, 38.72], [-8.86, 0.57, 37.59], [-7.4, 1.69, 36.6], [-8.79, 4.22, 36.33], [-7.35, 3.17, 35.23], [-8.83, 2.09, 34.2], [-7.3, 4.75, 33.86], [-8.89, 0.58, 32.92], [-7.46, 1.71, 31.95], [-8.87, 4.26, 31.49], [-7.52, 3.1, 30.55], [-8.85, 2.0, 29.65], [-11.7, 3.51, 41.13], [-10.25, 3.18, 39.89], [-11.71, 1.96, 39.1], [-10.2, 4.68, 38.72], [-11.76, 0.57, 37.59], [-10.31, 1.69, 36.6], [-11.7, 4.22, 36.33], [-10.25, 3.17, 35.23], [-11.69, 2.14, 34.17], [-10.21, 4.73, 33.9], [-11.88, 0.63, 32.88], [-10.3, 1.59, 31.84], [-11.71, 4.31, 31.51], [-10.37, 3.13, 30.54], [-11.58, 2.26, 29.1], [-0.1, 3.51, 41.13], [-13.15, 3.18, 39.89], [-0.1, 1.96, 39.1], [-13.1, 4.68, 38.72], [-0.15, 0.57, 37.59], [-13.21, 1.69, 36.6], [-0.09, 4.22, 36.33], [-13.15, 3.17, 35.23], [-0.11, 2.11, 34.15], [-13.12, 4.67, 33.96], [-14.58, 0.57, 32.86], [-13.22, 1.68, 31.74], [-14.51, 4.19, 31.41], [-13.0, 3.13, 30.43], [-14.55, 2.01, 29.56], [-3.0, 3.51, 41.13], [-1.54, 3.18, 39.89], [-3.01, 1.96, 39.1], [-1.49, 4.68, 38.72], [-3.05, 0.57, 37.59], [-1.6, 1.69, 36.6], [-2.99, 4.22, 36.33], [-1.54, 3.17, 35.23], [-2.99, 2.1, 34.22], [-1.47, 4.73, 33.91], [-3.19, 0.61, 32.83], [-1.61, 1.56, 31.8], [-2.64, 4.23, 31.58], [-1.42, 3.04, 30.51], [-3.14, 2.6, 29.6]], "largest_force_eV_per_A": 0.107}, "notes_on_the_results": {"warnings": ["The slab of InTaO₄ carries a field, by which its levels are put 0.16 eV lower at the interface than in its middle. The values are less sure for that.", "The joined cell has rearranged, moving an atom of O in InTaO₄ by 1.3 Å, and another search could end elsewhere.", "The crystals have begun to react or mix, and the values include that. These atoms have lost at least half of their shortest bonds to their own crystal, and are bonded to the other: 1 O of InTaO₄ (from In to Ta)."]}, "run_times": ["structure search with the learned potential PET-MAD and D3 (219 atoms): 559 s on 16 vCPUs (AMD EPYC).", "r²SCAN+rVV10 potentials and edges of a bulk crystal in our DFT code (12 atoms): 5 s on 16 vCPUs (AMD EPYC).", "HSE06 band edges of a bulk crystal in our DFT code (12 atoms): 8 s on 16 vCPUs (AMD EPYC).", "r²SCAN+rVV10 relaxation of a slab in our DFT code, 4 runs (75 to 219 atoms): 165 to 3,975 s each on 16 vCPUs (AMD EPYC, Intel Xeon).", "r²SCAN+rVV10 single point of a slab in our DFT code, 3 runs (75 to 219 atoms): 40 to 534 s each on 16 vCPUs (AMD EPYC, Intel Xeon)."]}